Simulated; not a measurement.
{"property": "wetting of a surface by a metal: the energies of its first pseudomorphic layers", "metal": "Au", "substrate": "bare TiN(111), ending in Ti", "series": ["Whole layers on bare TiN(111), ending in Ti, by the metal", "Whole layers of Au, by the substrate"], "slab": "The slab was cut from the bulk crystal, with 7 atomic layers, of which 4 are Ti. The lowest 3 are held at the bulk's places. A held layer of O covers its back. Its cell has 8 atoms. This slab's lowest state is magnetic in r²SCAN+rVV10, and more weakly so in RPBE, which wasn't checked against a measurement.", "method": "Plane-wave PAW DFT, with a dipole correction, a 16×16 k-mesh and 0.15 eV of Gaussian smearing, from which the energies are extrapolated to none. r²SCAN+rVV10 (cutoff 570 eV) chose the structures. PBEsol (510 eV), rev-vdW-DF2 (510 eV) and RPBE (510 eV) relaxed those again wherever they give a value, with no wider search. All are on r²SCAN+rVV10's lattice. In the DFT code each final energy had a search for lower electronic states with collinear spins, which doesn't try every magnetic order. There is no spin–orbit, zero-point or thermal term, and no vibrations were calculated. The free atom is in each method's lowest state, which needn't be the real atom's.", "search": "Each layer has one atom in the face's smallest cell. It was relaxed from several symmetric places on each of the lowest stacks so far. Each method then relaxed the best again from a shifted start with no symmetry, while the other places may be saddles. The face's smallest cell allows nothing with a longer period, such as a slightly denser or looser layer, a dislocation, a ripple, or an alloy or antiferromagnetic order within a layer, any of which could lie lower. The clean face is unreconstructed too, which favours wetting where the real one reconstructs.", "definitions": "A layer's energy is the best stack's with it less the best without it, for each atom, over the unstrained bulk metal. If the first is negative, a whole layer is lower than large islands on this bare surface, so the metal wets it in equilibrium. If it's positive, this pseudomorphic layer alone doesn't wet.", "known_errors": "This method missed our own mark against measurements. In r²SCAN+rVV10 the first layer's sign gave the observed growth in 29 of 35 pairs, and wrongly said 'wets' in 1 and 'does not wet' in 5, while guessing that metals alone are wetted gets 29. Most of the latter misses are cobalt's. Real growth needn't be in equilibrium, and no nitride or carbide was among those pairs. On twelve of their own faces, metals' layers, which should be zero, were within 0.04 eV of it (about 1% of their cohesive energies). The smallest cell can hold a layer that isn't stable. ", "doubts": ["Some of these results are doubtful; see the notes after them."], "layers'_energies_over_the_bulk_metal_eV": {"layer 1": {"r²SCAN+rVV10": -0.94, "PBEsol": -1.0, "rev-vdW-DF2": -1.03, "RPBE": -1.02}, "layer 2": {"r²SCAN+rVV10": -0.1, "PBEsol": -0.06, "rev-vdW-DF2": -0.09, "RPBE": -0.12}, "layer 3": {"r²SCAN+rVV10": 0.1, "PBEsol": 0.11, "rev-vdW-DF2": 0.09, "RPBE": 0.06}}, "agreement_on_the_sign": {"layer 1": "all 4 methods agree", "layer 2": "all 4 methods agree", "layer 3": "all 4 methods agree"}, "first_layer's_change_of_the_surface_energy_J_per_m2": {"r²SCAN+rVV10": -1.95, "PBEsol": -2.06, "rev-vdW-DF2": -2.13, "RPBE": -2.12}, "first_layer's_binding_against_free_atoms_eV": {"r²SCAN+rVV10": 4.76, "PBEsol": 4.73, "rev-vdW-DF2": 4.4, "RPBE": 3.48}, "free_atom's_unpaired_electrons": {"r²SCAN+rVV10": 1.0, "PBEsol": 1.0, "rev-vdW-DF2": 1.0, "RPBE": 1.0}, "bulk_metal_cohesive_energy_eV": {"r²SCAN+rVV10": 3.82, "PBEsol": 3.73, "rev-vdW-DF2": 3.37, "RPBE": 2.46}, "in_r²SCAN+rVV10": {"surface_cell_ang": [[2.587, -1.494], [0.0, 2.987]], "bulk_metal": "fcc, with a = 4.101 Å", "principal_strains_of_the_layers_percent": {"against its own fcc (111)": [3.0, 3.0]}, "clean_slab": {"work_function_eV": 4.57}, "with 1 layer": {"neighbours_beneath_from_the_first_layer_up": ["3 Ti at 2.76 Å, and straight above Ti at a depth of 4.50 Å"], "top_layer's_other_places_over_this_one_eV": {"3 Ti at 2.75 Å, and straight above N at a depth of 3.29 Å": 0.01, "1 Ti at 2.54 Å, and straight above Ti at a depth of 2.54 Å": 0.61}, "bader_charges_from_the_first_layer_up_e": [-0.6], "Hirshfeld_moments_from_the_first_layer_up_muB": [0.0], "top_layer's_d_band_centre_within_-10_to_8_eV_of_the_Fermi_level_eV": -4.33, "work_function_eV": 4.37, "atoms_ang": ["O 0.000 0.000 2.000", "Ti 1.725 0.000 2.950", "N 0.862 1.494 4.170", "Ti 0.000 0.000 5.389", "N 1.725 0.000 6.620", "Ti 0.862 1.494 7.852", "N 0.000 0.000 9.079", "Ti 1.724 0.000 10.201", "Au 3.449 -2.987 12.352"]}, "with 2 layers": {"neighbours_beneath_from_the_first_layer_up": ["3 Ti at 2.76 Å, and straight above Ti at a depth of 4.49 Å", "3 Au at 2.91 Å, and straight above N at a depth of 5.61 Å"], "bader_charges_from_the_first_layer_up_e": [-0.56, -0.08], "Hirshfeld_moments_from_the_first_layer_up_muB": [0.0, 0.0], "top_layer's_d_band_centre_within_-10_to_8_eV_of_the_Fermi_level_eV": -3.57, "work_function_eV": 4.96, "atoms_ang": ["O 0.000 0.000 2.000", "Ti 1.725 0.000 2.950", "N 0.862 1.494 4.170", "Ti 0.000 0.000 5.389", "N 1.725 0.000 6.621", "Ti 0.862 1.494 7.858", "N 0.000 0.000 9.081", "Ti 1.725 0.000 10.200", "Au 3.450 -2.988 12.351", "Au 5.174 -5.975 14.691"]}, "with 3 layers": {"neighbours_beneath_from_the_first_layer_up": ["3 Ti at 2.76 Å, and straight above Ti at a depth of 4.50 Å", "3 Au at 2.89 Å, and straight above N at a depth of 5.60 Å", "3 Au at 2.89 Å, and straight above Ti at a depth of 6.80 Å"], "bader_charges_from_the_first_layer_up_e": [-0.58, -0.02, -0.04], "Hirshfeld_moments_from_the_first_layer_up_muB": [0.0, 0.0, 0.0], "top_layer's_d_band_centre_within_-10_to_8_eV_of_the_Fermi_level_eV": -3.5, "work_function_eV": 5.17, "atoms_ang": ["O 0.000 0.000 2.000", "Ti 1.725 0.000 2.950", "N 0.862 1.494 4.170", "Ti 0.000 0.000 5.389", "N 1.725 0.000 6.619", "Ti 0.862 1.494 7.854", "N 0.000 0.000 9.079", "Ti 1.725 0.000 10.197", "Au 3.449 -2.987 12.355", "Au 5.174 -5.974 14.679", "Au 6.899 -8.961 16.994"]}}, "notes_on_the_results": {"doubts": ["The clean slab is magnetic in r²SCAN+rVV10, PBEsol, rev-vdW-DF2 and RPBE, which may be an artefact, and the energies there include whatever of that magnetism the metal quenches."]}, "run_times": ["r²SCAN+rVV10 relaxation of a clean slab (8 atoms): 151 s on 16 vCPUs (AMD EPYC).", "r²SCAN+rVV10 relaxation of whole layers, with the search for lower states, in the DFT code, 26 runs (9 to 11 atoms): 81 to 1,030 s each on 8 vCPUs (AMD EPYC, Intel Xeon).", "r²SCAN+rVV10 relaxation of whole layers from a shifted start, with no symmetry, in the DFT code, 3 runs (9 to 11 atoms): 73 to 97 s each on 8 vCPUs (AMD EPYC).", "PBEsol relaxation of a clean slab (8 atoms): 11 s on 16 vCPUs (AMD EPYC).", "PBEsol relaxation of whole layers, with the search for lower states, in the DFT code, 3 runs (9 to 11 atoms): 72 to 106 s each on 8 vCPUs (AMD EPYC).", "PBEsol relaxation of whole layers from a shifted start, with no symmetry, in the DFT code, 3 runs (9 to 11 atoms): 59 to 70 s each on 8 vCPUs (AMD EPYC).", "rev-vdW-DF2 relaxation of a clean slab (8 atoms): 10 s on 16 vCPUs (AMD EPYC).", "rev-vdW-DF2 relaxation of whole layers, with the search for lower states, in the DFT code, 3 runs (9 to 11 atoms): 104 to 132 s each on 8 vCPUs (AMD EPYC).", "rev-vdW-DF2 relaxation of whole layers from a shifted start, with no symmetry, in the DFT code, 3 runs (9 to 11 atoms): 64 to 116 s each on 8 vCPUs (AMD EPYC).", "RPBE relaxation of a clean slab (8 atoms): 12 s on 16 vCPUs (AMD EPYC).", "RPBE relaxation of whole layers, with the search for lower states, in the DFT code, 3 runs (9 to 11 atoms): 63 to 126 s each on 8 vCPUs (AMD EPYC).", "RPBE relaxation of whole layers from a shifted start, with no symmetry, in the DFT code, 3 runs (9 to 11 atoms): 74 to 117 s each on 8 vCPUs (AMD EPYC).", "r²SCAN+rVV10 single point of a clean slab, with the search for lower states, in the DFT code (8 atoms): 94 s on 16 vCPUs (AMD EPYC).", "r²SCAN+rVV10 states of a free atom in the DFT code (1 atoms): 41 s on 8 vCPUs (AMD EPYC).", "r²SCAN+rVV10 relaxation of a bulk metal in the DFT code (1 atoms): 11 s on 8 vCPUs (AMD EPYC).", "PBEsol single point of a clean slab, with the search for lower states, in the DFT code (8 atoms): 49 s on 16 vCPUs (AMD EPYC).", "PBEsol states of a free atom in the DFT code (1 atoms): 11 s on 8 vCPUs (AMD EPYC).", "PBEsol relaxation of a bulk metal in the DFT code (1 atoms): 8 s on 8 vCPUs (AMD EPYC).", "rev-vdW-DF2 single point of a clean slab, with the search for lower states, in the DFT code (8 atoms): 74 s on 16 vCPUs (AMD EPYC).", "rev-vdW-DF2 states of a free atom in the DFT code (1 atoms): 26 s on 8 vCPUs (AMD EPYC).", "rev-vdW-DF2 relaxation of a bulk metal in the DFT code (1 atoms): 9 s on 8 vCPUs (AMD EPYC).", "RPBE single point of a clean slab, with the search for lower states, in the DFT code (8 atoms): 52 s on 16 vCPUs (AMD EPYC).", "RPBE states of a free atom in the DFT code (1 atoms): 12 s on 8 vCPUs (AMD EPYC).", "RPBE relaxation of a bulk metal in the DFT code (1 atoms): 10 s on 8 vCPUs (AMD EPYC)."]}